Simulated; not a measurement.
{"material": "Pnma CaZrO₃(100) on P2₁/c Sr₂B₂O₅(001)", "family": "junctions of semiconductors and insulators", "design": {"substrate": "Sr2B2O5", "film": "CaZrO3", "fit": 1}, "method": "One abrupt interface between two stoichiometric slabs in vacuum, at 0 K, with the film strained to the substrate. Indices are on the axes of each space group's standard setting. Each crystal was relaxed beforehand in r²SCAN+rVV10 in VASP. The learned potential PET-MAD ranked its faces and endings, and with D3 chose the arrangement, and but for magnetic metals and some other magnets set the film's thinning and inner displacements and each slab's far face, which DFT holds as they are. r²SCAN+rVV10 in our DFT code (PAW, 480 eV, dipole correction) relaxed up to 6 Å on each side of the interface, and the same atoms of each slab alone, for up to three pairs of endings. The values are those of the pair with the highest work of separation less the cost of its two cuts, which is the potential's less what the bare slabs gain in DFT. Band edges are those of the unstrained bulk crystals in HSE06, plus any spin–orbit shift from r²SCAN in VASP, lined up by the atoms' potentials in each slab's middle, and followed to the interface along any field there.", "check_against_measurements": {"summary": "The valence offsets were compared with published measurements on 103 pairs, whatever face was measured, and the conduction offsets on 40, many of them derived from measured gaps. They were 0.91 and 0.93 eV off (root mean square). Half of the valence offsets were within 0.38 eV, but 19 missed by over 1 eV, and the worst by 3.9 eV. Sorted afterwards, those with a face that is said to be made neutral by a partly filled plane, or with a warning of a field, did no better than predicting no change, and those with a gap of over 6 eV were about 1.2 eV off. The work and the dipole are unchecked. About a fifth of the library was added after this comparison: most of its magnets, ordered alloys and semimetals, every crystal of over 24 atoms, and those with Pr, Nd or a noble gas.", "properties": {"valence offset": {"bar": "missed, with a mean error in a change of 0.92 eV, against a bar of 0.35 and 1.76 for predicting no change", "least_change_taken_as_resolved": "0.95 eV"}, "conduction offset": {"bar": "missed, with a mean error in a change of 0.70 eV, against a bar of 0.35 and 1.42 for predicting no change", "least_change_taken_as_resolved": "0.95 eV"}}}, "warnings": ["Only those faces of Sr₂B₂O₅ that have small cells were tried, so it may have one of lower energy.", "Nothing tests how far the two crystals would react in time, or whether this interface could be grown. Other faces, endings or oxygen contents can give very different values."], "caution": "Some of these results are doubtful; see the notes after them.", "substrate": {"formula": "Sr2B2O5", "space_group": "P2_1/c", "lattice_lengths_A": [7.723, 5.335, 11.824], "face": "(001)", "cells_in_the_ending": 1, "outer_planes_before_relaxing": "SrO₂, SrO at 0.4 Å, B₂O at 1.0 Å, O₂ at 2.0 Å", "on_the_relaxed_bare_face": "each element's outermost atom lies at a depth of 0.0 Å for O, 0.3 Å for Sr and 0.9 Å for B", "hse06_gap_eV": 6.17, "r2scan_rvv10_gap_without_spin_orbit_coupling_eV": 4.93, "spin_orbit_coupling_included": true, "bare_ionisation_energy_eV": 6.19, "bare_electron_affinity_eV": 0.02}, "film": {"formula": "CaZrO3", "space_group": "Pnma", "lattice_lengths_A": [5.766, 7.999, 5.572], "face": "(100)", "cells_in_the_ending": 1, "outer_planes_before_relaxing": "O₂, CaO at 0.9 Å, Zr₂O at 1.2 Å, Ca at 1.5 Å", "on_the_relaxed_bare_face": "each element's outermost atom lies at a depth of 0.0 Å for O, 0.5 Å for Ca and 0.8 Å for Zr", "note": "The lattice lengths are the unstrained crystal's, and the bare levels the strained film's.", "hse06_gap_eV": 5.63, "r2scan_rvv10_gap_without_spin_orbit_coupling_eV": 4.57, "spin_orbit_coupling_included": true, "bare_ionisation_energy_eV": 7.57, "bare_electron_affinity_eV": 1.94}, "fit": "1 cell of CaZrO₃(100) on 1 of Sr₂B₂O₅(001), with [001] along [010], in 41.2 Å² and 142 atoms; the film is strained by −3.5% and −4.2% in the plane and +2.7% along its normal", "values": {"valence_offset_eV": 0.51, "conduction_offset_eV": -0.03, "work_of_separation_J_per_m2": 1.46, "shortest_distance_across_A": 2.23, "interface_dipole_eV": 1.89, "alignment": "between types I and II, as the two conduction edges are nearly level"}, "standard_errors": {}, "definitions": {"valence_offset_eV": "The film's valence edge less the substrate's.", "conduction_offset_eV": "The film's conduction edge less the substrate's.", "work_of_separation_J_per_m2": "The energy to part the interface into two relaxed slabs, with the film still strained.", "shortest_distance_across_A": "The shortest distance between an atom of the substrate and one of the film.", "interface_dipole_eV": "How far joining raises the film's levels against the substrate's, from where a common vacuum level puts them."}, "search": ["the learned potential PET-MAD, with D3's dispersion, relaxed 32 placings, and has a work of separation of 1.55 J/m² for this one", "Sr₂B₂O₅ ends, before relaxing and in one cell of its face, in SrO₂, SrO at 0.4 Å, B₂O at 1.0 Å, O₂ at 2.0 Å", "CaZrO₃ ends, before relaxing and in one cell of its face, in O₂, CaO at 0.9 Å, Zr₂O at 1.2 Å, Ca at 1.5 Å"], "other_endings": [], "bonding": "shortest distance across 2.23 Å (Zr–O, the film's atom first); contacts within 1.17 times their covalent radii and 0.7 Å of both atoms' shortest: Zr–O 4.9 per nm² at 2.23–2.25 Å, O–Sr 12.1 per nm² at 2.44–2.99 Å, Ca–O 4.9 per nm² at 2.60–2.83 Å, Ca–Sr 2.4 per nm² at 3.05 Å", "structure": {"cell_A": [[5.335, 0.0, 0.0], [0.0, 7.723, 0.0], [0.0, 0.0, 56.0]], "symbols": "O Sr O O Sr B B O O O O B B Sr O O Sr O O Sr O O Sr B B O O O O B B Sr O O Sr O O Sr O O Sr B B O O O O B B Sr O O Sr O O Sr O O Sr B B O O O O B B Sr O O Sr O O O Ca O Zr Zr O Ca O O O O Ca O Zr Zr O Ca O O O O Ca O Zr Zr O Ca O O O O Ca O Zr Zr O Ca O O O O Ca O Zr Zr O Ca O O O O Ca O Zr Zr O Ca O O O O Ca O Zr Zr O Ca O O", "substrate_atoms": 72, "positions_from_the_learned_potential_A": [[4.66, 6.99, 6.74], [3.1, 1.36, 7.01], [4.44, 3.32, 7.2], [1.51, 3.15, 7.03], [2.91, 5.23, 7.26], [0.36, 3.57, 7.59], [0.14, 7.44, 7.71], [1.49, 7.33, 7.84], [4.73, 0.46, 8.72], [0.6, 4.43, 8.74], [3.78, 5.24, 9.58], [5.13, 5.14, 9.69], [4.94, 1.27, 9.87], [2.41, 7.31, 10.29], [3.79, 1.73, 10.43], [0.82, 1.46, 10.44], [2.19, 3.53, 10.63], [0.54, 5.65, 10.72], [3.18, 7.28, 12.65], [4.85, 1.72, 12.74], [3.49, 3.8, 12.89], [1.13, 3.5, 12.97], [5.09, 5.65, 13.07], [2.3, 3.96, 13.51], [2.42, 0.1, 13.64], [1.07, 0.01, 13.78], [3.22, 0.87, 14.56], [2.12, 4.72, 14.7], [4.26, 5.58, 15.48], [2.92, 5.49, 15.62], [3.04, 1.63, 15.75], [0.24, 7.67, 16.19], [4.2, 2.08, 16.29], [1.85, 1.79, 16.37], [0.48, 3.87, 16.52], [2.16, 6.03, 16.61], [4.83, 7.64, 18.55], [3.15, 2.08, 18.64], [4.52, 4.15, 18.79], [1.54, 3.86, 18.87], [2.91, 6.0, 18.97], [0.37, 4.31, 19.41], [0.25, 0.46, 19.54], [1.6, 0.37, 19.68], [4.78, 1.22, 20.47], [0.55, 5.08, 20.6], [3.74, 5.93, 21.38], [5.09, 5.84, 21.52], [4.96, 1.99, 21.65], [2.43, 0.3, 22.09], [3.8, 2.44, 22.19], [0.82, 2.15, 22.27], [2.19, 4.23, 22.42], [0.51, 6.38, 22.52], [3.27, 0.47, 24.65], [4.86, 2.42, 24.56], [3.41, 4.51, 24.57], [1.09, 4.25, 24.97], [4.97, 6.34, 24.76], [2.32, 4.7, 25.33], [2.32, 0.66, 25.59], [0.99, 0.54, 25.38], [2.64, 1.0, 26.97], [2.32, 5.44, 26.55], [4.57, 5.95, 27.14], [3.34, 5.65, 27.55], [3.31, 2.1, 27.59], [0.38, 0.3, 27.89], [4.47, 2.52, 27.05], [2.71, 2.64, 28.69], [0.77, 4.16, 27.92], [2.89, 5.45, 28.82], [3.79, 2.24, 49.25], [3.79, 5.92, 49.26], [4.72, 0.22, 48.77], [1.36, 4.08, 48.92], [2.02, 5.96, 48.49], [2.02, 2.2, 48.49], [1.72, 0.22, 49.04], [4.59, 4.09, 48.16], [0.34, 1.69, 47.18], [0.34, 6.48, 47.18], [2.87, 2.51, 46.66], [2.87, 5.65, 46.66], [1.76, 0.22, 45.82], [5.17, 4.08, 45.81], [4.58, 6.02, 45.51], [4.58, 2.14, 45.51], [3.92, 0.22, 45.23], [1.99, 4.08, 45.1], [0.86, 1.68, 44.29], [0.86, 6.48, 44.29], [3.55, 2.6, 43.71], [3.55, 5.56, 43.71], [4.66, 0.22, 42.92], [1.27, 4.08, 42.81], [1.89, 6.01, 42.53], [1.89, 2.15, 42.53], [2.51, 0.22, 42.25], [4.46, 4.08, 42.14], [0.24, 1.7, 41.36], [0.24, 6.47, 41.36], [2.9, 2.61, 40.75], [2.9, 5.55, 40.75], [1.79, 0.22, 39.96], [5.18, 4.08, 39.85], [4.56, 6.01, 39.57], [4.56, 2.15, 39.57], [3.94, 0.22, 39.29], [1.99, 4.08, 39.18], [0.88, 1.69, 38.39], [0.88, 6.47, 38.4], [3.55, 2.6, 37.78], [3.55, 5.56, 37.79], [4.66, 0.22, 37.0], [1.27, 4.08, 36.89], [1.89, 6.01, 36.61], [1.89, 2.15, 36.61], [2.51, 0.22, 36.33], [4.46, 4.08, 36.22], [0.24, 1.7, 35.43], [0.24, 6.47, 35.43], [2.9, 2.62, 34.84], [2.91, 5.54, 34.84], [1.78, 0.22, 34.05], [5.2, 4.08, 33.93], [4.55, 6.0, 33.65], [4.54, 2.16, 33.65], [3.92, 0.22, 33.39], [1.99, 4.09, 33.21], [0.87, 1.69, 32.48], [0.89, 6.46, 32.49], [3.47, 2.6, 31.92], [3.51, 5.56, 31.92], [4.58, 0.21, 31.13], [1.33, 4.09, 30.81], [1.84, 6.09, 30.65], [1.8, 2.09, 30.64], [2.52, 0.23, 30.26], [4.37, 4.08, 30.43], [0.05, 1.87, 29.73], [0.14, 6.33, 29.71]], "relaxed_positions_A": [[4.66, 6.99, 6.74], [3.1, 1.36, 7.01], [4.44, 3.32, 7.2], [1.51, 3.15, 7.03], [2.91, 5.23, 7.26], [0.36, 3.57, 7.59], [0.14, 7.44, 7.71], [1.49, 7.33, 7.84], [4.73, 0.46, 8.72], [0.6, 4.43, 8.74], [3.78, 5.24, 9.58], [5.13, 5.14, 9.69], [4.94, 1.27, 9.87], [2.41, 7.31, 10.29], [3.79, 1.73, 10.43], [0.82, 1.46, 10.44], [2.19, 3.53, 10.63], [0.54, 5.65, 10.72], [3.18, 7.28, 12.65], [4.85, 1.72, 12.74], [3.49, 3.8, 12.89], [1.13, 3.5, 12.97], [5.09, 5.65, 13.07], [2.3, 3.96, 13.51], [2.42, 0.1, 13.64], [1.07, 0.01, 13.78], [3.22, 0.87, 14.56], [2.12, 4.72, 14.7], [4.26, 5.58, 15.48], [2.92, 5.49, 15.62], [3.04, 1.63, 15.75], [0.24, 7.67, 16.19], [4.2, 2.08, 16.29], [1.85, 1.79, 16.37], [0.48, 3.87, 16.52], [2.16, 6.03, 16.61], [4.83, 7.64, 18.55], [3.15, 2.08, 18.64], [4.52, 4.15, 18.79], [1.54, 3.86, 18.87], [2.91, 6.0, 18.97], [0.37, 4.31, 19.41], [0.25, 0.46, 19.54], [1.6, 0.37, 19.68], [4.78, 1.22, 20.47], [0.55, 5.08, 20.6], [3.74, 5.93, 21.38], [5.09, 5.84, 21.52], [4.96, 1.99, 21.65], [2.43, 0.3, 22.09], [3.8, 2.44, 22.19], [0.82, 2.15, 22.27], [2.19, 4.23, 22.42], [0.51, 6.38, 22.52], [3.28, 0.47, 24.63], [4.86, 2.42, 24.57], [3.42, 4.51, 24.56], [1.1, 4.25, 24.94], [4.97, 6.34, 24.77], [2.32, 4.7, 25.32], [2.33, 0.66, 25.57], [0.99, 0.54, 25.37], [2.65, 1.01, 26.94], [2.32, 5.43, 26.54], [4.58, 5.95, 27.14], [3.34, 5.65, 27.55], [3.32, 2.1, 27.58], [0.41, 0.3, 27.92], [4.49, 2.52, 27.05], [2.7, 2.63, 28.68], [0.78, 4.16, 27.95], [2.89, 5.45, 28.81], [3.78, 2.24, 49.27], [3.78, 5.92, 49.27], [4.71, 0.22, 48.79], [1.34, 4.08, 48.94], [2.01, 5.96, 48.5], [2.01, 2.2, 48.5], [1.71, 0.22, 49.06], [4.57, 4.08, 48.17], [0.33, 1.68, 47.2], [0.33, 6.47, 47.2], [2.85, 2.51, 46.68], [2.86, 5.65, 46.68], [1.75, 0.22, 45.83], [5.15, 4.08, 45.82], [4.57, 6.02, 45.52], [4.57, 2.14, 45.52], [3.91, 0.22, 45.24], [1.98, 4.08, 45.12], [0.85, 1.68, 44.3], [0.85, 6.48, 44.3], [3.53, 2.6, 43.72], [3.53, 5.55, 43.72], [4.64, 0.22, 42.93], [1.25, 4.08, 42.83], [1.88, 6.01, 42.55], [1.88, 2.15, 42.55], [2.5, 0.22, 42.27], [4.45, 4.08, 42.16], [0.22, 1.69, 41.37], [0.22, 6.47, 41.37], [2.89, 2.6, 40.76], [2.89, 5.55, 40.76], [1.78, 0.22, 39.97], [5.17, 4.08, 39.87], [4.54, 6.01, 39.58], [4.54, 2.15, 39.59], [3.92, 0.22, 39.3], [1.97, 4.08, 39.2], [0.86, 1.69, 38.41], [0.86, 6.46, 38.41], [3.53, 2.6, 37.8], [3.53, 5.55, 37.8], [4.64, 0.22, 37.01], [1.25, 4.08, 36.91], [1.88, 6.01, 36.62], [1.88, 2.15, 36.62], [2.5, 0.22, 36.34], [4.45, 4.08, 36.24], [0.22, 1.69, 35.45], [0.22, 6.47, 35.45], [2.89, 2.62, 34.84], [2.89, 5.53, 34.84], [1.77, 0.22, 34.06], [5.18, 4.08, 33.92], [4.54, 6.0, 33.68], [4.53, 2.15, 33.67], [3.91, 0.22, 33.4], [1.98, 4.08, 33.22], [0.86, 1.69, 32.48], [0.88, 6.46, 32.49], [3.46, 2.6, 31.92], [3.5, 5.56, 31.92], [4.57, 0.21, 31.15], [1.34, 4.08, 30.79], [1.83, 6.09, 30.67], [1.8, 2.08, 30.66], [2.51, 0.23, 30.26], [4.37, 4.08, 30.45], [0.05, 1.87, 29.74], [0.13, 6.32, 29.72]], "largest_force_eV_per_A": 0.053}, "notes_on_the_results": {"warnings": ["In the slab of CaZrO₃, the elements' potentials have shifted from the bulk's by amounts that differ by 0.43 eV, and their mean places its edges.", "The joined cell has rearranged, moving an atom of O in Sr₂B₂O₅ by 1.5 Å, and another search could end elsewhere."]}, "run_times": ["structure search with the learned potential PET-MAD and D3 (142 atoms): 507 s on 16 vCPUs (AMD EPYC).", "r²SCAN+rVV10 potentials and edges of a bulk crystal in our DFT code, 2 runs (20 to 36 atoms): 6 to 8 s each on 16 vCPUs (AMD EPYC).", "HSE06 band edges of a bulk crystal in our DFT code, 2 runs (20 to 36 atoms): 22 to 28 s each on 60 vCPUs (AMD EPYC).", "r²SCAN+rVV10 relaxation of a slab in our DFT code, 3 runs (70 to 142 atoms): 103 to 441 s each on 16 vCPUs (Intel Xeon).", "r²SCAN+rVV10 single point of a slab in our DFT code, 3 runs (70 to 142 atoms): 72 to 512 s each on 16 vCPUs (Intel Xeon)."]}